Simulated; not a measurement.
{"property": "cleavage with guests", "host": "TiN", "host_structure": "rock-salt", "plane": "(1 0 0)", "guest": "Mo on Ti sites", "coverage": "2.79 per nm², which is 1 in 4 of the plane's own cells", "series": ["The cleavage of rock-salt TiN on (1 0 0), with guests on Ti sites, 1 in 4 cells", "The cleavage of rock-salt TiN on (1 0 0), with Mo on Ti sites"], "definition": "The guests lie in an ordered sheet at the cut. The work of separation is the energy to part the crystal at a cut, per unit area, and so is the sum of the two new faces' energies. The rigid one moves the two sides apart with no atom relaxed, and the traction is its slope with the opening. The relaxed work's change for each guest is the guest's energy on the new face less that in the crystal, which is the segregation energy in Rice and Wang's theory of embrittlement. A negative one weakens the crystal. The number of guests is fixed, as in a fast fracture, and every cell is neutral. The relaxed work takes them from their lowest form in the crystal to their lowest on a face, and the rigid one parts the crystal as it has relaxed around them. The rigid values are those of one cut. The cut one layer further along, or one that leaves the guests on the other half, can be weaker. Other defects of the same atoms in the crystal, such as an interstitial guest beside a vacancy, weren't searched, and may be lower. The z axis is the plane's normal, so a slab's upper face is (1 0 0).", "method": "r²SCAN in VASP 6.6.1 (a patched build), on 48 sites that are 12.7 Å thick, in a cell of 5.98 × 5.98 Å, with about 12.5 Å of vacuum once they're apart. The learned potential PET-MAD ranked the plane's cuts, of which r²SCAN's lowest was taken, and searched the clean faces for a reconstruction in this cell. It then relaxed the guest from the faces' outermost Ti sites, and from each sort of Ti site in the crystal, in 22 relaxations. r²SCAN relaxed the lowest forms, and every value and structure here is DFT's. In the crystal the plane's lattice and the cell's lean were held, and its height relaxed on the coarser mesh, so the traction at no opening isn't quite zero. Moments were tried with the guest in the crystal and on a face. In the guest's relaxations, the host's own atoms were given moments only on a face whose clean form has some. Proposed forms in which a layer peels off were left out, since in a metastable crystal they begin another phase. So were clean faces on which the search's heat or hard shakes had put an atom on another element's site, or sunk one metal below another, which takes diffusion. The slab's middle, with 16 of its atoms, was held as in the crystal. The rest was relaxed on 16 k-points, and the energy is on 49 k-points, with Methfessel–Paxton smearing of 0.2 eV and, where its faces differ, a dipole correction. A relaxation had that only if the slab has a gap and its two vacuum levels differ by over 1 eV. The closed cell has the same points in the plane, and its cut was opened by lengthening its third vector, with fewer points along that as it opens, which can move the curve's tail by up to 3% of the work. All values are from plane waves to 600 eV and the PAW datasets Ti_sv_GW, N_GW_new and Mo_sv_GW. Stresses were corrected for the basis's Pulay stress. Moments, parallel on each face, were tried on any d elements among the atoms that lose bonds, and then also on any C or N that loses about three or more. A magnetic state is given if it's over 4 meV lower, so where moments are just setting in, a traction can be too high by a few per cent of the peak. PBEsol, RPBE and r²SCAN+rVV10 repeated the key energies, and the traction at r²SCAN's peak, as single points on its structures, strained to their own lattices, but for r²SCAN+rVV10, which is on r²SCAN's. The other functionals had the starting moments of r²SCAN's magnetic states, and tried no others. Bader's charges are from critic2. Neighbours are listed out to 2.58 Å, or to 1.22 times the nearest one's distance if that is more, and gaps are those on the k-mesh. There is no spin–orbit coupling, zero-point motion or temperature.", "known_errors": "Values of this sort haven't been checked against measurements. In a few tests, a finer k-mesh, a thicker slab or single points in a second code, our DFT code, moved a guest's change in the relaxed work by about 0.01 eV, or under 1% of its cell's work. A harder search of 9 random cases moved none by over 0.01 eV. Those forms are included, but a face, or a guest on a site, may have a lower one too. The changes in the rigid work and the traction depend far more on the guest's form, and on how it lies to the cut: with N in AlN, two equally low forms give the first as 0.0 and −1.0 eV. ", "change_in_the_relaxed_work_eV_per_guest": {"r2SCAN": -0.05, "PBEsol": -0.06, "RPBE": -0.07, "r2SCAN+rVV10": -0.04}, "agreement_on_that_change": "The methods agree on the sign. They span 0.03 eV, or 55% of their mean size.", "change_in_the_relaxed_work_percent": {"r2SCAN": -0.8, "PBEsol": -0.9, "RPBE": -1.6, "r2SCAN+rVV10": -0.5}, "change_in_the_rigid_work_eV_per_guest": {"r2SCAN": 0.14, "PBEsol": 0.18, "RPBE": 0.15, "r2SCAN+rVV10": 0.16}, "change_in_the_peak_traction_percent": {"r2SCAN": 3.7, "PBEsol": 4.7, "RPBE": 5.0, "r2SCAN+rVV10": 3.5}, "agreement_on_the_traction's_change": "The methods agree on the sign. They span 1.5 percentage points, or 36% of their mean size.", "relaxed_work_of_separation_J_per_m2": {"with_guests": {"r2SCAN": 2.93, "PBEsol": 2.95, "RPBE": 2.01, "r2SCAN+rVV10": 3.56}, "clean": {"r2SCAN": 2.96, "PBEsol": 2.98, "RPBE": 2.04, "r2SCAN+rVV10": 3.58}}, "peak_traction_GPa": {"with_guests": {"r2SCAN": 33.2, "PBEsol": 35.1, "RPBE": 28.3, "r2SCAN+rVV10": 35.2}, "clean": {"r2SCAN": 32.0, "PBEsol": 33.5, "RPBE": 26.9, "r2SCAN+rVV10": 34.0}}, "cut": {"bonds_broken_in_the_cell": "8 Ti–N of 2.12 Å", "outermost_atoms": "4 Ti + 4 N on both faces", "gap_between_its_atomic_planes_ang": 2.12}, "perfect_crystal_r2SCAN": {"space_group": "Fm-3m (225)", "conventional_cell_to_which_the_indices_refer": {"a_ang": 4.231}, "atoms": [{"element": "Ti", "neighbours_ang": "6 N at 2.116", "bader_charge_e": 1.83}, {"element": "N", "neighbours_ang": "6 Ti at 2.116", "bader_charge_e": -1.83}]}, "guest_in_the_crystal_r2SCAN": {"distance_from_the_cut's_middle_ang": 1.06, "neighbours_ang": "4 N at 2.167, 2 N at 2.186", "bader_charge_e": 1.44, "expansion_along_the_normal_on_the_coarser_mesh_ang": 0.04, "that_on_the_finer_mesh_estimated_from_its_remaining_stress_ang": 0.01, "starts_on_the_coarser_mesh": [{"start": "one of the search's", "ended": "as the one given"}, {"start": "one of the search's", "energy_eV": 0.0}], "structure": {"cell_ang": [[5.984, 0.0, 0.0], [0.0, 5.984, 0.0], [0.0, 0.0, 12.738]], "atoms_ang": ["Ti 3.005 3.005 1.055", "N -1.496 1.496 1.047", "Ti 4.488 4.488 3.240", "N 0.003 2.989 3.183", "Ti 5.980 5.980 5.308", "N 1.496 4.488 5.308", "Ti 7.480 7.480 7.408", "N 2.989 5.987 7.432", "Ti 8.989 8.989 9.560", "N 4.488 7.480 9.568", "N 6.020 8.940 11.677", "Ti 3.005 5.972 1.055", "N -1.496 4.488 1.125", "Ti 4.488 7.480 3.156", "N 0.003 5.987 3.183", "Ti 5.980 8.980 5.308", "N 1.496 7.480 5.308", "Ti 7.480 10.472 7.460", "N 2.989 8.973 7.432", "Ti 8.989 11.956 9.560", "N 4.488 10.472 9.491", "Ti 10.472 13.464 11.677", "N 6.020 12.004 11.677", "Ti 5.972 3.005 1.055", "N 1.496 1.496 1.071", "Ti 7.480 4.488 3.156", "N 2.989 2.989 3.183", "Ti 8.980 5.980 5.308", "N 4.488 4.488 5.308", "Ti 10.472 7.480 7.460", "N 5.987 5.987 7.432", "Ti 11.956 8.989 9.560", "N 7.480 7.480 9.544", "Ti 13.464 10.472 11.677", "N 8.940 8.940 11.677", "Ti 5.972 5.972 1.055", "N 1.496 4.488 1.047", "Ti 7.480 7.480 3.207", "N 2.989 5.987 3.183", "Ti 8.980 8.980 5.308", "N 4.488 7.480 5.308", "Ti 10.472 10.472 7.375", "N 5.987 8.973 7.432", "Ti 11.956 11.956 9.560", "N 7.480 10.472 9.568", "Ti 13.464 13.464 11.677", "N 8.940 12.004 11.677", "Mo 10.472 10.472 11.677"]}}, "guest_on_a_face_r2SCAN": {"face": "upper", "height_over_the_host's_outermost_atom_ang": -0.27, "neighbours_ang": "1 N at 2.016, 4 N at 2.169", "bader_charge_e": 1.44, "work_function_eV": {"upper_face": 2.9, "lower_face": 2.76}, "starts_on_the_coarser_mesh": [{"start": "one of the search's", "ended": "as the one given"}], "structure": {"cell_ang": [[5.984, 0.0, 0.0], [0.0, 5.984, 0.0], [0.0, 0.0, 23.1]], "atoms_ang": ["Ti 2.992 2.991 6.377", "N -1.496 1.495 6.205", "Ti 4.488 4.487 8.404", "N 0.000 2.992 8.354", "Ti 5.984 5.983 10.481", "N 1.496 4.487 10.481", "Ti 7.480 7.479 12.597", "N 2.992 5.983 12.597", "Ti 8.993 8.992 14.715", "N 4.488 7.479 14.733", "N 6.011 8.949 16.899", "Ti 2.992 5.984 6.377", "N -1.496 4.487 6.208", "Ti 4.488 7.479 8.379", "N 0.000 5.983 8.354", "Ti 5.984 8.976 10.481", "N 1.496 7.479 10.481", "Ti 7.480 10.472 12.597", "N 2.992 8.976 12.597", "Ti 8.993 11.951 14.715", "N 4.488 10.472 14.617", "Ti 10.473 13.464 16.712", "N 6.011 11.994 16.899", "Ti 5.985 2.991 6.377", "N 1.496 1.495 6.210", "Ti 7.480 4.487 8.379", "N 2.993 2.992 8.354", "Ti 8.977 5.983 10.481", "N 4.488 4.487 10.481", "Ti 10.473 7.479 12.597", "N 5.984 5.983 12.597", "Ti 11.952 8.992 14.715", "N 7.480 7.479 14.725", "Ti 13.465 10.472 16.712", "N 8.950 8.949 16.899", "Ti 5.985 5.984 6.377", "N 1.496 4.487 6.205", "Ti 7.480 7.479 8.414", "N 2.993 5.983 8.354", "Ti 8.977 8.976 10.481", "N 4.488 7.479 10.481", "Ti 10.473 10.472 12.597", "N 5.984 8.976 12.597", "Ti 11.952 11.951 14.715", "N 7.480 10.472 14.733", "Ti 13.465 13.464 16.716", "N 8.950 11.994 16.899", "Mo 10.473 10.472 16.633"]}}, "clean_slab_r2SCAN": {"work_function_eV": 2.76, "largest_move_from_the_crystal's_sites_ang": 0.13}, "rigid_opening_with_guests_r2SCAN": {"columns": ["opening_ang", "energy_J_per_m2", "traction_GPa"], "rows": ["0 | 0.0 | 0.8", "0.25 | 0.497 | 30.9", "0.37 | 0.887 | 33.2", "0.45 | 1.153 | 32.8", "0.65 | 1.767 | 28.0", "0.9 | 2.356 | 19.4", "1.4 | 2.998 | 7.67", "2.2 | 3.368 | 2.7", "apart | 3.703 | –"]}, "rigid_opening_clean_r2SCAN": {"columns": ["opening_ang", "energy_J_per_m2", "traction_GPa"], "rows": ["0 | 0.0 | -0.44", "0.25 | 0.461 | 29.4", "0.38 | 0.867 | 32.0", "0.45 | 1.091 | 31.7", "0.65 | 1.693 | 27.5", "0.9 | 2.293 | 19.7", "1.4 | 2.967 | 8.1", "2.2 | 3.341 | 2.48", "apart | 3.642 | –"]}, "run_times": ["r²SCAN relaxation of the crystal, in VASP (2 atoms): 165 s on 16 vCPUs (AMD EPYC).", "a search of cuts and their faces on the learned potential PET-MAD (12 atoms): 107 s on 16 vCPUs (AMD EPYC).", "r²SCAN relaxation of a slab, in VASP (12 atoms): 545 s on 16 vCPUs (AMD EPYC).", "r²SCAN trial of moments, in VASP (12 atoms): 229 s on 16 vCPUs (AMD EPYC).", "r²SCAN relaxation of a slab, from a shake, in VASP (12 atoms): 554 s on 16 vCPUs (AMD EPYC).", "a search of faces in a wider cell on the learned potential PET-MAD (48 atoms): 321 s on 16 vCPUs (Intel Xeon).", "r²SCAN relaxation of a slab, in VASP, 2 runs (48 atoms): 872 to 2,826 s each on 32 vCPUs (AMD EPYC, Intel Xeon).", "r²SCAN trial of moments, in VASP, 4 runs (48 atoms): 1,783 to 2,913 s each on 32 vCPUs (AMD EPYC, Intel Xeon).", "r²SCAN relaxation of a slab, from a shake, in VASP (48 atoms): 5,704 s on 32 vCPUs (AMD EPYC).", "a search of a guest's sites on the learned potential PET-MAD (48 atoms): 101 s on 16 vCPUs (AMD EPYC).", "r²SCAN single point of the closed cell, in VASP, 3 runs (48 atoms): 550 to 1,083 s each on 32 vCPUs (AMD EPYC, Intel Xeon).", "r²SCAN single point of a slab, in VASP, 4 runs (48 atoms): 1,246 to 4,878 s each on 32 vCPUs (AMD EPYC, Intel Xeon).", "r²SCAN single point of a partly opened cut, in VASP, 14 runs (48 atoms): 938 to 1,390 s each on 32 vCPUs (AMD EPYC, Intel Xeon).", "PBEsol relaxation of the crystal, in VASP (2 atoms): 27 s on 16 vCPUs (AMD EPYC).", "PBEsol single point of the closed cell, in VASP, 2 runs (48 atoms): 660 to 704 s each on 32 vCPUs (AMD EPYC).", "PBEsol single point of a slab, in VASP, 4 runs (48 atoms): 696 to 1,646 s each on 32 vCPUs (AMD EPYC).", "PBEsol single point of a partly opened cut, in VASP, 2 runs (48 atoms): 617 to 848 s each on 32 vCPUs (AMD EPYC, Intel Xeon).", "RPBE relaxation of the crystal, in VASP (2 atoms): 20 s on 16 vCPUs (AMD EPYC).", "RPBE single point of the closed cell, in VASP, 2 runs (48 atoms): 812 to 833 s each on 32 vCPUs (AMD EPYC).", "RPBE single point of a slab, in VASP, 4 runs (48 atoms): 699 to 1,059 s each on 32 vCPUs (AMD EPYC).", "RPBE single point of a partly opened cut, in VASP, 2 runs (48 atoms): 817 to 990 s each on 32 vCPUs (AMD EPYC).", "r²SCAN+rVV10 single point of the closed cell, in VASP, 2 runs (48 atoms): 917 to 923 s each on 32 vCPUs (AMD EPYC).", "r²SCAN+rVV10 single point of a slab, in VASP, 4 runs (48 atoms): 1,050 to 2,172 s each on 32 vCPUs (AMD EPYC).", "r²SCAN+rVV10 single point of a partly opened cut, in VASP, 2 runs (48 atoms): 1,036 to 1,867 s each on 32 vCPUs (AMD EPYC).", "r²SCAN relaxation of the crystal with its guest, in VASP, 2 runs (48 atoms): 1,526 to 5,450 s each on 32 vCPUs (AMD EPYC)."]}